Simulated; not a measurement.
{"series": "Diffusion of Cu along grain boundaries of Al (fcc)", "what_changes": "the boundary", "about": "These values are gathered from the members' own records, and the series may have further members that aren't given here. A pair of members is compared in the methods that have both. The methods disagree on it if two put it in opposite orders, each by more than any stated margin, and it's otherwise too close to tell if one is within that margin. Signs are counted likewise. A percentage is null where the mean size is within the margin. Agreement between methods doesn't show that they're right.", "quantities": [{"quantity": "activation energy in the easiest direction, in eV", "methods_and_checks": ["r²SCAN forms and saddles in the DFT code, from a learned potential's search, with the other methods as single points on those structures, scaled to their own lattices. They're at 0 K, with one defect in a small periodic cell. Each activation energy counts from the lowest state in its own cell, so a boundary that binds the mover can have a higher one than the crystal and still carry more. H, B, C, N and O were made to travel only as interstitials. This sort missed its lab check, of activation energies in metals. Differences between guests in one metal were off by 0.41 eV, or 148% of their measured size. Differences between metals' self-diffusion were off by 0.50 eV, or 54% of their measured size. Most guests' measurements are of the triple product, which includes segregation, and were compared with the route's top over the guest in the perfect crystal. The median of three of our higher-energy boundaries stood for a polycrystal. Each was taken in its easiest direction, though a real polycrystal needs the harder ones too."], "members": [{"member": "Σ3 (111)[1-10] symmetric tilt boundary", "r²SCAN": 1.26, "PBEsol": 1.2, "RPBE": 1.0}, {"member": "Σ11 (113)[1-10] symmetric tilt boundary", "r²SCAN": 1.07, "PBEsol": 1.05, "RPBE": 0.91}, {"member": "Σ5 (001) twist boundary", "note": "For Cu in place of Al, with one Al vacancy, at the boundary: in its lowest form the two sides have sheared by 0.5 Å, which one defect couldn't do to a wide boundary, so its energy depends on the cell's coverage. For Cu in place of Al, with one Al vacancy, at the boundary: its highest hop along [310] moves 4 atoms at once, by 6.9 Å in all, in a cell only 8.9 Å wide, so its barrier may depend on that width.", "r²SCAN": 0.98, "PBEsol": 0.8, "RPBE": 0.82}, {"member": "Σ3 (112)[1-10] symmetric tilt boundary", "r²SCAN": 0.8, "PBEsol": 0.67, "RPBE": 0.66}, {"member": "Σ9 (114)[1-10] symmetric tilt boundary", "note": "For Cu as an interstitial, or on a site beside an interstitial Al atom, at the boundary: in this narrow cell it can travel through its periodic image, by a closed row of displaced atoms or by leaving a part of itself behind, which is no lone defect's route. Such forms, and the hops whose proposed paths do so, were set aside. ", "r²SCAN": 1.02, "PBEsol": 0.93, "RPBE": 0.85}, {"member": "Σ11 (332)[1-10] symmetric tilt boundary", "r²SCAN": 0.66, "PBEsol": 0.58, "RPBE": 0.52}, {"member": "Σ9 (221)[1-10] symmetric tilt boundary", "r²SCAN": 0.57, "PBEsol": 0.49, "RPBE": 0.44}, {"member": "Σ19 (331)[1-10] symmetric tilt boundary", "r²SCAN": 0.19, "PBEsol": 0.18, "RPBE": 0.18}, {"member": "Σ5 (310)[001] symmetric tilt boundary", "r²SCAN": 0.73, "PBEsol": 0.64, "RPBE": 0.54}, {"member": "Σ7 (321)[-111] symmetric tilt boundary", "r²SCAN": 1.1, "PBEsol": 0.96, "RPBE": 0.86}, {"member": "Σ5 (210)[001] symmetric tilt boundary", "note": "For Cu in place of Al, with one Al vacancy, at the boundary: in its lowest form the two sides have sheared by 0.4 Å, which one defect couldn't do to a wide boundary, so its energy depends on the cell's coverage.", "r²SCAN": 0.88, "PBEsol": 0.77, "RPBE": 0.65}, {"member": "Σ13 (510)[001] symmetric tilt boundary", "r²SCAN": 0.49, "PBEsol": 0.42, "RPBE": 0.37}], "agreement": {"margin": 0.05, "all methods": {"on_each_member's_sign": {"agree": 12, "disagree": 0}, "on_each_pair's_order": {"agree": 57, "disagree": 0, "too_close_to_tell": 9}}, "PBEsol against r²SCAN": {"on_each_member's_sign": {"agree": 12, "disagree": 0}, "on_each_pair's_order": {"agree": 60, "disagree": 0, "too_close_to_tell": 6}, "mean_difference": -0.0883, "mean_absolute_difference_as_percent_of_the_mean_size": 10.9, "mean_absolute_difference_in_changes_between_members_as_percent_of_their_mean_size": 15.7}, "RPBE against r²SCAN": {"on_each_member's_sign": {"agree": 12, "disagree": 0}, "on_each_pair's_order": {"agree": 59, "disagree": 0, "too_close_to_tell": 7}, "mean_difference": -0.163, "mean_absolute_difference_as_percent_of_the_mean_size": 20.0, "mean_absolute_difference_in_changes_between_members_as_percent_of_their_mean_size": 20.8}}}, {"quantity": "segregation energy of the lowest state, in eV (negative where it's bound)", "methods_and_checks": ["r²SCAN forms and saddles in the DFT code, from a learned potential's search, with the other methods as single points on those structures, scaled to their own lattices. They're at 0 K, with one defect in a small periodic cell. Each activation energy counts from the lowest state in its own cell, so a boundary that binds the mover can have a higher one than the crystal and still carry more. H, B, C, N and O were made to travel only as interstitials. This sort missed its lab check, of activation energies in metals. Differences between guests in one metal were off by 0.41 eV, or 148% of their measured size. Differences between metals' self-diffusion were off by 0.50 eV, or 54% of their measured size. Most guests' measurements are of the triple product, which includes segregation, and were compared with the route's top over the guest in the perfect crystal. The median of three of our higher-energy boundaries stood for a polycrystal. Each was taken in its easiest direction, though a real polycrystal needs the harder ones too."], "members": [{"member": "Σ3 (111)[1-10] symmetric tilt boundary", "r²SCAN": 0.02, "PBEsol": 0.01, "RPBE": 0.01}, {"member": "Σ11 (113)[1-10] symmetric tilt boundary", "r²SCAN": -0.05, "PBEsol": -0.06, "RPBE": -0.05}, {"member": "Σ5 (001) twist boundary", "note": "For Cu in place of Al, with one Al vacancy, at the boundary: in its lowest form the two sides have sheared by 0.5 Å, which one defect couldn't do to a wide boundary, so its energy depends on the cell's coverage. For Cu in place of Al, with one Al vacancy, at the boundary: its highest hop along [310] moves 4 atoms at once, by 6.9 Å in all, in a cell only 8.9 Å wide, so its barrier may depend on that width.", "r²SCAN": -0.28, "PBEsol": -0.28, "RPBE": -0.22}, {"member": "Σ3 (112)[1-10] symmetric tilt boundary", "r²SCAN": -0.23, "PBEsol": -0.24, "RPBE": -0.19}, {"member": "Σ9 (114)[1-10] symmetric tilt boundary", "note": "For Cu as an interstitial, or on a site beside an interstitial Al atom, at the boundary: in this narrow cell it can travel through its periodic image, by a closed row of displaced atoms or by leaving a part of itself behind, which is no lone defect's route. Such forms, and the hops whose proposed paths do so, were set aside. ", "r²SCAN": -0.36, "PBEsol": -0.4, "RPBE": -0.29}, {"member": "Σ11 (332)[1-10] symmetric tilt boundary", "r²SCAN": -0.46, "PBEsol": -0.5, "RPBE": -0.37}, {"member": "Σ9 (221)[1-10] symmetric tilt boundary", "r²SCAN": -0.35, "PBEsol": -0.4, "RPBE": -0.27}, {"member": "Σ19 (331)[1-10] symmetric tilt boundary", "r²SCAN": -0.34, "PBEsol": -0.4, "RPBE": -0.29}, {"member": "Σ5 (310)[001] symmetric tilt boundary", "r²SCAN": -0.44, "PBEsol": -0.49, "RPBE": -0.34}, {"member": "Σ7 (321)[-111] symmetric tilt boundary", "r²SCAN": -0.44, "PBEsol": -0.42, "RPBE": -0.35}, {"member": "Σ5 (210)[001] symmetric tilt boundary", "note": "For Cu in place of Al, with one Al vacancy, at the boundary: in its lowest form the two sides have sheared by 0.4 Å, which one defect couldn't do to a wide boundary, so its energy depends on the cell's coverage.", "r²SCAN": -0.57, "PBEsol": -0.61, "RPBE": -0.47}, {"member": "Σ13 (510)[001] symmetric tilt boundary", "r²SCAN": -0.62, "PBEsol": -0.62, "RPBE": -0.51}], "agreement": {"margin": 0.05, "all methods": {"on_each_member's_sign": {"agree": 10, "disagree": 0, "too_close_to_tell": 2}, "on_each_pair's_order": {"agree": 52, "disagree": 0, "too_close_to_tell": 14}}, "PBEsol against r²SCAN": {"on_each_member's_sign": {"agree": 10, "disagree": 0, "too_close_to_tell": 2}, "on_each_pair's_order": {"agree": 55, "disagree": 0, "too_close_to_tell": 11}, "mean_difference": -0.0242, "mean_absolute_difference_as_percent_of_the_mean_size": 7.9, "mean_absolute_difference_in_changes_between_members_as_percent_of_their_mean_size": 13.5}, "RPBE against r²SCAN": {"on_each_member's_sign": {"agree": 10, "disagree": 0, "too_close_to_tell": 2}, "on_each_pair's_order": {"agree": 55, "disagree": 0, "too_close_to_tell": 11}, "mean_difference": 0.065, "mean_absolute_difference_as_percent_of_the_mean_size": 19.2, "mean_absolute_difference_in_changes_between_members_as_percent_of_their_mean_size": 20.4}}}, {"quantity": "activation energy in the easiest direction less the perfect crystal's, in eV", "methods_and_checks": ["r²SCAN forms and saddles in the DFT code, from a learned potential's search, with the other methods as single points on those structures, scaled to their own lattices. They're at 0 K, with one defect in a small periodic cell. Each activation energy counts from the lowest state in its own cell, so a boundary that binds the mover can have a higher one than the crystal and still carry more. H, B, C, N and O were made to travel only as interstitials. This sort missed its lab check, of activation energies in metals. Differences between guests in one metal were off by 0.41 eV, or 148% of their measured size. Differences between metals' self-diffusion were off by 0.50 eV, or 54% of their measured size. Most guests' measurements are of the triple product, which includes segregation, and were compared with the route's top over the guest in the perfect crystal. The median of three of our higher-energy boundaries stood for a polycrystal. Each was taken in its easiest direction, though a real polycrystal needs the harder ones too."], "members": [{"member": "Σ3 (111)[1-10] symmetric tilt boundary", "r²SCAN": -0.12, "PBEsol": -0.14, "RPBE": -0.14}, {"member": "Σ11 (113)[1-10] symmetric tilt boundary", "r²SCAN": -0.31, "PBEsol": -0.29, "RPBE": -0.23}, {"member": "Σ5 (001) twist boundary", "note": "For Cu in place of Al, with one Al vacancy, at the boundary: in its lowest form the two sides have sheared by 0.5 Å, which one defect couldn't do to a wide boundary, so its energy depends on the cell's coverage. For Cu in place of Al, with one Al vacancy, at the boundary: its highest hop along [310] moves 4 atoms at once, by 6.9 Å in all, in a cell only 8.9 Å wide, so its barrier may depend on that width.", "r²SCAN": -0.4, "PBEsol": -0.54, "RPBE": -0.32}, {"member": "Σ3 (112)[1-10] symmetric tilt boundary", "r²SCAN": -0.58, "PBEsol": -0.67, "RPBE": -0.48}, {"member": "Σ9 (114)[1-10] symmetric tilt boundary", "note": "For Cu as an interstitial, or on a site beside an interstitial Al atom, at the boundary: in this narrow cell it can travel through its periodic image, by a closed row of displaced atoms or by leaving a part of itself behind, which is no lone defect's route. Such forms, and the hops whose proposed paths do so, were set aside. ", "r²SCAN": -0.37, "PBEsol": -0.41, "RPBE": -0.29}, {"member": "Σ11 (332)[1-10] symmetric tilt boundary", "r²SCAN": -0.73, "PBEsol": -0.76, "RPBE": -0.62}, {"member": "Σ9 (221)[1-10] symmetric tilt boundary", "r²SCAN": -0.81, "PBEsol": -0.85, "RPBE": -0.7}, {"member": "Σ19 (331)[1-10] symmetric tilt boundary", "r²SCAN": -1.2, "PBEsol": -1.15, "RPBE": -0.96}, {"member": "Σ5 (310)[001] symmetric tilt boundary", "r²SCAN": -0.66, "PBEsol": -0.69, "RPBE": -0.6}, {"member": "Σ7 (321)[-111] symmetric tilt boundary", "r²SCAN": -0.28, "PBEsol": -0.38, "RPBE": -0.28}, {"member": "Σ5 (210)[001] symmetric tilt boundary", "note": "For Cu in place of Al, with one Al vacancy, at the boundary: in its lowest form the two sides have sheared by 0.4 Å, which one defect couldn't do to a wide boundary, so its energy depends on the cell's coverage.", "r²SCAN": -0.5, "PBEsol": -0.57, "RPBE": -0.49}, {"member": "Σ13 (510)[001] symmetric tilt boundary", "r²SCAN": -0.9, "PBEsol": -0.92, "RPBE": -0.78}], "agreement": {"margin": 0.05, "all methods": {"on_each_member's_sign": {"agree": 12, "disagree": 0}, "on_each_pair's_order": {"agree": 58, "disagree": 0, "too_close_to_tell": 8}}, "PBEsol against r²SCAN": {"on_each_member's_sign": {"agree": 12, "disagree": 0}, "on_each_pair's_order": {"agree": 61, "disagree": 0, "too_close_to_tell": 5}, "mean_difference": -0.0425, "mean_absolute_difference_as_percent_of_the_mean_size": 9.5, "mean_absolute_difference_in_changes_between_members_as_percent_of_their_mean_size": 16.7}, "RPBE against r²SCAN": {"on_each_member's_sign": {"agree": 12, "disagree": 0}, "on_each_pair's_order": {"agree": 60, "disagree": 0, "too_close_to_tell": 6}, "mean_difference": 0.0808, "mean_absolute_difference_as_percent_of_the_mean_size": 14.7, "mean_absolute_difference_in_changes_between_members_as_percent_of_their_mean_size": 21.0}}}, {"quantity": "activation energy of that mover's dilute flux in the easiest direction less the perfect crystal's, in eV (with the segregation energy counted)", "methods_and_checks": ["r²SCAN forms and saddles in the DFT code, from a learned potential's search, with the other methods as single points on those structures, scaled to their own lattices. They're at 0 K, with one defect in a small periodic cell. Each activation energy counts from the lowest state in its own cell, so a boundary that binds the mover can have a higher one than the crystal and still carry more. H, B, C, N and O were made to travel only as interstitials. This sort missed its lab check, of activation energies in metals. Differences between guests in one metal were off by 0.41 eV, or 148% of their measured size. Differences between metals' self-diffusion were off by 0.50 eV, or 54% of their measured size. Most guests' measurements are of the triple product, which includes segregation, and were compared with the route's top over the guest in the perfect crystal. The median of three of our higher-energy boundaries stood for a polycrystal. Each was taken in its easiest direction, though a real polycrystal needs the harder ones too."], "members": [{"member": "Σ3 (111)[1-10] symmetric tilt boundary", "r²SCAN": -0.11, "PBEsol": -0.13, "RPBE": -0.13}, {"member": "Σ11 (113)[1-10] symmetric tilt boundary", "r²SCAN": -0.36, "PBEsol": -0.35, "RPBE": -0.29}, {"member": "Σ5 (001) twist boundary", "note": "For Cu in place of Al, with one Al vacancy, at the boundary: in its lowest form the two sides have sheared by 0.5 Å, which one defect couldn't do to a wide boundary, so its energy depends on the cell's coverage. For Cu in place of Al, with one Al vacancy, at the boundary: its highest hop along [310] moves 4 atoms at once, by 6.9 Å in all, in a cell only 8.9 Å wide, so its barrier may depend on that width.", "r²SCAN": -0.68, "PBEsol": -0.82, "RPBE": -0.54}, {"member": "Σ3 (112)[1-10] symmetric tilt boundary", "r²SCAN": -0.81, "PBEsol": -0.91, "RPBE": -0.67}, {"member": "Σ9 (114)[1-10] symmetric tilt boundary", "note": "For Cu as an interstitial, or on a site beside an interstitial Al atom, at the boundary: in this narrow cell it can travel through its periodic image, by a closed row of displaced atoms or by leaving a part of itself behind, which is no lone defect's route. Such forms, and the hops whose proposed paths do so, were set aside. ", "r²SCAN": -0.73, "PBEsol": -0.81, "RPBE": -0.58}, {"member": "Σ11 (332)[1-10] symmetric tilt boundary", "r²SCAN": -1.18, "PBEsol": -1.26, "RPBE": -0.99}, {"member": "Σ9 (221)[1-10] symmetric tilt boundary", "r²SCAN": -1.16, "PBEsol": -1.24, "RPBE": -0.97}, {"member": "Σ19 (331)[1-10] symmetric tilt boundary", "r²SCAN": -1.54, "PBEsol": -1.55, "RPBE": -1.25}, {"member": "Σ5 (310)[001] symmetric tilt boundary", "r²SCAN": -1.1, "PBEsol": -1.18, "RPBE": -0.94}, {"member": "Σ7 (321)[-111] symmetric tilt boundary", "r²SCAN": -0.73, "PBEsol": -0.8, "RPBE": -0.62}, {"member": "Σ5 (210)[001] symmetric tilt boundary", "note": "For Cu in place of Al, with one Al vacancy, at the boundary: in its lowest form the two sides have sheared by 0.4 Å, which one defect couldn't do to a wide boundary, so its energy depends on the cell's coverage.", "r²SCAN": -1.07, "PBEsol": -1.18, "RPBE": -0.96}, {"member": "Σ13 (510)[001] symmetric tilt boundary", "r²SCAN": -1.52, "PBEsol": -1.54, "RPBE": -1.28}], "agreement": {"margin": 0.05, "all methods": {"on_each_member's_sign": {"agree": 12, "disagree": 0}, "on_each_pair's_order": {"agree": 55, "disagree": 0, "too_close_to_tell": 11}}, "PBEsol against r²SCAN": {"on_each_member's_sign": {"agree": 12, "disagree": 0}, "on_each_pair's_order": {"agree": 60, "disagree": 0, "too_close_to_tell": 6}, "mean_difference": -0.065, "mean_absolute_difference_as_percent_of_the_mean_size": 7.3, "mean_absolute_difference_in_changes_between_members_as_percent_of_their_mean_size": 10.4}, "RPBE against r²SCAN": {"on_each_member's_sign": {"agree": 12, "disagree": 0}, "on_each_pair's_order": {"agree": 55, "disagree": 0, "too_close_to_tell": 11}, "mean_difference": 0.148, "mean_absolute_difference_as_percent_of_the_mean_size": 16.5, "mean_absolute_difference_in_changes_between_members_as_percent_of_their_mean_size": 18.0}}}]}